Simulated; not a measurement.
{"material": "Pnma SrCaSi(001) on R-3m Sr₃V₂O₈(0001)", "family": "junctions of semiconductors and insulators", "design": {"substrate": "Sr3V2O8", "film": "SrCaSi", "fit": 1}, "method": "One abrupt interface between two stoichiometric slabs in vacuum, at 0 K, with the film strained to the substrate. Indices are on the axes of each space group's standard setting. Each crystal was relaxed beforehand in r²SCAN+rVV10 in VASP. The learned potential PET-MAD ranked its faces and endings, and with D3 chose the arrangement, and but for magnetic metals and some other magnets set the film's thinning and inner displacements and each slab's far face, which DFT holds as they are. r²SCAN+rVV10 in our DFT code (PAW, 480 eV, dipole correction) relaxed up to 6 Å on each side of the interface, and the same atoms of each slab alone, for up to three pairs of endings. The values are those of the pair with the highest work of separation less the cost of its two cuts, which is the potential's less what the bare slabs gain in DFT. Band edges are those of the unstrained bulk crystals in HSE06, plus any spin–orbit shift from r²SCAN in VASP, lined up by the atoms' potentials in each slab's middle, and followed to the interface along any field there.", "check_against_measurements": {"summary": "The valence offsets were compared with published measurements on 103 pairs, whatever face was measured, and the conduction offsets on 40, many of them derived from measured gaps. They were 0.91 and 0.93 eV off (root mean square). Half of the valence offsets were within 0.38 eV, but 19 missed by over 1 eV, and the worst by 3.9 eV. Sorted afterwards, those with a face that is said to be made neutral by a partly filled plane, or with a warning of a field, did no better than predicting no change, and those with a gap of over 6 eV were about 1.2 eV off. The work and the dipole are unchecked. About a fifth of the library was added after this comparison: most of its magnets, ordered alloys and semimetals, every crystal of over 24 atoms, and those with Pr, Nd or a noble gas.", "properties": {"valence offset": {"bar": "missed, with a mean error in a change of 0.92 eV, against a bar of 0.35 and 1.76 for predicting no change", "least_change_taken_as_resolved": "0.95 eV"}, "conduction offset": {"bar": "missed, with a mean error in a change of 0.70 eV, against a bar of 0.35 and 1.42 for predicting no change", "least_change_taken_as_resolved": "0.95 eV"}}}, "known_limit": "Our DFT code often warns that a k-mesh, which is shifted off Γ, lacks the crystal's symmetry. For 107 bulk crystals with that warning, the HSE06 gaps were within 0.1 eV of VASP's. Its effect on the slabs is untested.", "warnings": ["Nothing tests how far the two crystals would react in time, or whether this interface could be grown. Other faces, endings or oxygen contents can give very different values."], "caution": "Some of these results are doubtful; see the notes after them.", "substrate": {"formula": "Sr3V2O8", "space_group": "R-3m", "lattice_lengths_A": [5.579, 5.579, 20.135], "face": "(0001)", "cells_in_the_ending": 1, "outer_planes_before_relaxing": "Sr, O₃ at 0.6 Å, V at 1.2 Å, SrO at 2.5 Å", "on_the_relaxed_bare_face": "each element's outermost atom lies at a depth of 0.0 Å for Sr, 0.2 Å for O and 1.0 Å for V", "hse06_gap_eV": 5.23, "r2scan_rvv10_gap_without_spin_orbit_coupling_eV": 4.06, "spin_orbit_coupling_included": true, "bare_ionisation_energy_eV": 5.37, "bare_electron_affinity_eV": 0.14}, "film": {"formula": "SrCaSi", "space_group": "Pnma", "lattice_lengths_A": [8.066, 4.911, 9.105], "face": "(001)", "cells_in_the_ending": 1, "outer_planes_before_relaxing": "Sr, CaSi at 0.8 Å, CaSi at 2.5 Å", "on_the_relaxed_bare_face": "each element's outermost atom lies at a depth of 0.0 Å for Sr, 0.8 Å for Si and 0.8 Å for Ca", "note": "The lattice lengths are the unstrained crystal's, and the bare levels the strained film's.", "hse06_gap_eV": 0.84, "r2scan_rvv10_gap_without_spin_orbit_coupling_eV": 0.67, "spin_orbit_coupling_included": true, "bare_ionisation_energy_eV": 2.8, "bare_electron_affinity_eV": 1.96}, "fit": "2 cells of SrCaSi(001) on 3 of Sr₃V₂O₈(0001), with [110] along [10-10], in 80.9 Å² and 177 atoms; the film is strained by +3.7% and −1.6% in the plane and −0.4% along its normal", "values": {"valence_offset_eV": 4.65, "conduction_offset_eV": 0.25, "work_of_separation_J_per_m2": 0.91, "shortest_distance_across_A": 2.23, "interface_dipole_eV": 2.08, "alignment": "staggered (type II), with the lower conduction edge in Sr₃V₂O₈ and the higher valence edge in SrCaSi"}, "standard_errors": {}, "definitions": {"valence_offset_eV": "The film's valence edge less the substrate's.", "conduction_offset_eV": "The film's conduction edge less the substrate's.", "work_of_separation_J_per_m2": "The energy to part the interface into two relaxed slabs, with the film still strained.", "shortest_distance_across_A": "The shortest distance between an atom of the substrate and one of the film.", "interface_dipole_eV": "How far joining raises the film's levels against the substrate's, from where a common vacuum level puts them."}, "search": ["the learned potential PET-MAD, with D3's dispersion, relaxed 32 placings, and has a work of separation of 1.16 J/m² for this one", "Sr₃V₂O₈ ends, before relaxing and in one cell of its face, in Sr, O₃ at 0.6 Å, V at 1.2 Å, SrO at 2.5 Å", "SrCaSi ends, before relaxing and in one cell of its face, in Sr, CaSi at 0.8 Å, CaSi at 2.5 Å"], "other_endings": [], "bonding": "shortest distance across 2.23 Å (Ca–O, the film's atom first); contacts within 1.17 times their covalent radii and 0.7 Å of both atoms' shortest: Ca–O 2.5 per nm² at 2.23–2.39 Å, Sr–O 6.2 per nm² at 2.50–2.79 Å, Si–Sr 2.5 per nm² at 3.14–3.38 Å", "structure": {"cell_A": [[0.0, 9.663, 0.0], [-8.368, -4.831, 0.0], [0.0, 0.0, 56.0]], "symbols": "Sr O O O V O Sr O V O O O Sr Sr O O O V O Sr O V O O O Sr Sr O O O V O Sr O V O O O Sr Sr O O O V O Sr O V O O O Sr Sr O O O V O Sr O V O O O Sr Sr O O O V O Sr O V O O O Sr Sr O O O V O Sr O V O O O Sr Sr O O O V O Sr O V O O O Sr Sr O O O V O Sr O V O O O Sr Sr Si Ca Ca Si Sr Sr Si Ca Ca Si Sr Sr Si Ca Ca Si Sr Sr Si Ca Ca Si Sr Sr Si Ca Ca Si Sr Sr Si Ca Ca Si Sr Sr Si Ca Ca Si Sr Sr Si Ca Ca Si Sr Sr Si Ca Ca Si Sr Sr Si Ca Ca Si Sr", "substrate_atoms": 117, "positions_from_the_learned_potential_A": [[-5.68, 0.01, 6.88], [-6.92, 2.18, 7.31], [-4.07, 2.73, 7.51], [-5.95, 4.95, 7.12], [-2.84, 1.61, 7.89], [-2.6, 4.67, 9.16], [-5.74, 3.41, 9.3], [-2.69, 1.29, 9.57], [-2.8, 4.83, 10.84], [-4.18, 3.99, 11.37], [-7.0, 4.08, 11.51], [-5.65, 1.63, 11.33], [-2.79, 1.61, 11.98], [-5.58, 3.22, 13.4], [-4.18, 0.81, 14.0], [-1.4, 0.81, 14.0], [-2.79, 3.22, 14.0], [-2.79, 4.83, 14.58], [-5.58, 3.22, 15.81], [-2.79, 1.61, 16.04], [-2.79, 4.83, 16.28], [-5.58, 3.22, 17.51], [-1.4, 2.42, 18.09], [-4.18, 2.42, 18.09], [-2.79, 0.0, 18.09], [-2.79, 4.83, 18.69], [-2.79, 1.61, 20.11], [-4.38, 4.29, 21.07], [-7.1, 3.88, 20.82], [-5.47, 1.66, 20.63], [-5.65, 3.17, 21.4], [-3.3, 1.3, 22.48], [-5.68, 0.14, 22.74], [-5.86, 2.78, 23.04], [-3.04, 1.65, 24.1], [-4.24, 0.84, 25.01], [-1.49, 1.03, 24.56], [-3.02, 3.33, 24.45], [-5.73, 3.15, 25.46], [-0.1, 0.01, 6.88], [-1.34, 2.18, 7.31], [-6.86, -2.1, 7.51], [-0.37, 4.95, 7.12], [-5.63, -3.23, 7.89], [-5.39, -0.16, 9.16], [-0.16, 3.41, 9.3], [-5.48, 6.12, 9.57], [-5.58, 0.0, 10.84], [-6.97, -0.84, 11.37], [-1.42, 4.08, 11.51], [-0.07, 1.63, 11.33], [-5.58, -3.22, 11.98], [-8.37, -1.61, 13.4], [-6.97, -4.03, 14.0], [-4.18, 5.64, 14.0], [-5.58, -1.61, 14.0], [-5.58, -0.0, 14.58], [-0.0, 3.22, 15.81], [-5.58, -3.22, 16.04], [-5.58, -0.0, 16.28], [-0.0, 3.22, 17.51], [-4.18, -2.42, 18.09], [-6.97, -2.42, 18.09], [-5.58, 4.83, 18.09], [-5.58, -0.0, 18.69], [-5.58, -3.22, 20.11], [-7.09, -0.64, 20.72], [-1.51, 3.81, 20.94], [-8.13, -3.21, 20.75], [-8.32, -1.62, 21.35], [-6.4, 5.57, 24.34], [-8.27, -4.76, 22.81], [-8.04, -1.75, 23.03], [-5.86, -3.27, 25.71], [-7.15, -2.43, 26.61], [-5.07, 5.21, 26.64], [-4.75, -2.04, 25.31], [-0.54, 3.3, 25.18], [-2.89, 4.84, 6.88], [-4.13, 7.01, 7.31], [-1.28, 7.56, 7.51], [-3.16, 0.12, 7.12], [-0.05, 6.44, 7.89], [-8.18, 4.67, 9.16], [-2.95, -1.42, 9.3], [-8.27, 1.29, 9.57], [-0.01, 0.0, 10.84], [-1.39, 8.82, 11.37], [-4.21, -0.75, 11.51], [-2.86, 6.47, 11.33], [-0.0, 6.44, 11.98], [-2.79, -1.61, 13.4], [-1.39, 5.64, 14.0], [-6.97, 0.81, 14.0], [-0.0, 8.05, 14.0], [-0.0, -0.0, 14.58], [-2.79, -1.61, 15.81], [0.0, 6.44, 16.04], [-0.0, -0.0, 16.28], [-2.79, -1.61, 17.51], [-6.97, 2.42, 18.09], [-1.39, 7.25, 18.09], [-8.37, 0.0, 18.09], [-0.0, -0.0, 18.69], [-8.37, 1.61, 20.11], [-1.54, -0.6, 20.85], [-4.37, -1.04, 20.88], [-2.64, 6.49, 20.66], [-2.82, -1.61, 21.35], [-0.2, 6.07, 22.69], [-2.7, 5.15, 22.76], [-2.78, 7.76, 23.04], [-0.03, 6.36, 24.35], [-1.44, 5.8, 25.19], [-7.1, 0.61, 24.99], [-8.27, 3.19, 24.74], [-2.38, -1.22, 25.37], [-3.35, 6.91, 49.12], [-6.35, -3.11, 48.33], [-3.68, 1.51, 48.31], [-4.7, 4.59, 46.87], [-2.07, -0.53, 46.7], [-5.34, -1.36, 45.95], [-3.26, 2.25, 44.65], [-4.14, 5.55, 44.02], [-2.56, -1.39, 43.69], [-5.89, -2.3, 42.37], [-4.31, 0.42, 42.04], [-5.18, 3.77, 41.42], [-3.08, 7.39, 40.11], [-6.4, -3.2, 39.49], [-3.79, 1.33, 39.16], [-4.66, 4.65, 37.84], [-2.05, -0.49, 37.5], [-5.37, -1.41, 36.89], [-3.28, 2.21, 35.57], [-4.14, 5.55, 34.96], [-2.56, -1.39, 34.62], [-5.89, -2.3, 33.3], [-4.31, 0.42, 32.97], [-5.22, 3.69, 32.3], [-3.22, 7.43, 30.95], [-6.44, -3.27, 30.6], [-3.68, 1.44, 29.84], [-4.77, 4.71, 28.78], [-2.15, -0.64, 28.49], [-5.45, -0.35, 26.97], [-7.54, -0.34, 49.12], [-2.17, 4.13, 48.33], [-7.87, 3.93, 48.31], [-0.51, 2.17, 46.87], [-6.26, 1.88, 46.7], [-1.16, 5.89, 45.95], [-7.44, 4.66, 44.65], [-8.32, -1.69, 44.02], [-6.75, 1.03, 43.69], [-1.7, 4.95, 42.37], [-0.12, 7.67, 42.04], [-0.99, 1.35, 41.42], [-7.27, 0.14, 40.11], [-2.22, 4.05, 39.49], [-7.98, 3.74, 39.16], [-0.47, 2.24, 37.84], [-6.23, 1.93, 37.5], [-1.18, 5.83, 36.89], [-7.46, 4.62, 35.57], [-8.32, -1.69, 34.96], [-6.75, 1.03, 34.62], [-1.7, 4.95, 33.3], [-0.12, 7.67, 32.97], [-1.0, 1.37, 32.28], [-7.19, 0.06, 30.95], [-2.05, 4.08, 30.21], [-8.06, 3.73, 30.15], [-0.14, 1.89, 28.54], [-6.29, 2.05, 28.65], [-0.97, 6.14, 27.86]], "relaxed_positions_A": [[-5.68, 0.01, 6.88], [-6.92, 2.18, 7.31], [-4.07, 2.73, 7.51], [-5.95, 4.95, 7.12], [-2.84, 1.61, 7.89], [-2.6, 4.67, 9.16], [-5.74, 3.41, 9.3], [-2.69, 1.29, 9.57], [-2.8, 4.83, 10.84], [-4.18, 3.99, 11.37], [-7.0, 4.08, 11.51], [-5.65, 1.63, 11.33], [-2.79, 1.61, 11.98], [-5.58, 3.22, 13.4], [-4.18, 0.81, 14.0], [-1.4, 0.81, 14.0], [-2.79, 3.22, 14.0], [-2.79, 4.83, 14.58], [-5.58, 3.22, 15.81], [-2.79, 1.61, 16.04], [-2.79, 4.83, 16.28], [-5.58, 3.22, 17.51], [-1.4, 2.42, 18.09], [-4.18, 2.42, 18.09], [-2.79, 0.0, 18.09], [-2.79, 4.83, 18.69], [-2.79, 1.61, 20.11], [-4.4, 4.32, 21.02], [-7.12, 3.85, 20.78], [-5.45, 1.66, 20.57], [-5.65, 3.16, 21.35], [-3.3, 1.25, 22.43], [-5.67, 0.13, 22.75], [-5.86, 2.76, 22.99], [-3.05, 1.64, 24.05], [-4.25, 0.84, 24.96], [-1.51, 1.03, 24.52], [-3.05, 3.32, 24.38], [-5.76, 3.16, 25.42], [-0.1, 0.01, 6.88], [-1.34, 2.18, 7.31], [-6.86, -2.1, 7.51], [-0.37, 4.95, 7.12], [-5.63, -3.23, 7.89], [-5.39, -0.16, 9.16], [-0.16, 3.41, 9.3], [-5.48, 6.12, 9.57], [-5.58, 0.0, 10.84], [-6.97, -0.84, 11.37], [-1.42, 4.08, 11.51], [-0.07, 1.63, 11.33], [-5.58, -3.22, 11.98], [-8.37, -1.61, 13.4], [-6.97, -4.03, 14.0], [-4.18, 5.64, 14.0], [-5.58, -1.61, 14.0], [-5.58, 0.0, 14.58], [0.0, 3.22, 15.81], [-5.58, -3.22, 16.04], [-5.58, 0.0, 16.28], [0.0, 3.22, 17.51], [-4.18, -2.42, 18.09], [-6.97, -2.42, 18.09], [-5.58, 4.83, 18.09], [-5.58, 0.0, 18.69], [-5.58, -3.22, 20.11], [-7.1, -0.63, 20.69], [-1.54, 3.8, 20.85], [-8.12, -3.21, 20.7], [-8.35, -1.61, 21.31], [-6.38, 5.56, 24.23], [-8.3, -4.74, 22.79], [-8.14, -1.76, 23.0], [-5.86, -3.25, 25.6], [-7.13, -2.42, 26.52], [-5.09, 5.23, 26.57], [-4.75, -2.02, 25.2], [-0.6, 3.3, 25.21], [-2.89, 4.84, 6.88], [-4.13, 7.01, 7.31], [-1.28, 7.56, 7.51], [-3.16, 0.12, 7.12], [-0.05, 6.44, 7.89], [-8.18, 4.67, 9.16], [-2.95, -1.42, 9.3], [-8.27, 1.29, 9.57], [-0.01, 0.0, 10.84], [-1.39, 8.82, 11.37], [-4.21, -0.75, 11.51], [-2.86, 6.47, 11.33], [0.0, 6.44, 11.98], [-2.79, -1.61, 13.4], [-1.39, 5.64, 14.0], [-6.97, 0.81, 14.0], [0.0, 8.05, 14.0], [0.0, 0.0, 14.58], [-2.79, -1.61, 15.81], [0.0, 6.44, 16.04], [0.0, 0.0, 16.28], [-2.79, -1.61, 17.51], [-6.97, 2.42, 18.09], [-1.39, 7.25, 18.09], [-8.37, 0.0, 18.09], [0.0, 0.0, 18.69], [-8.37, 1.61, 20.11], [-1.54, -0.59, 20.76], [-4.39, -1.07, 20.82], [-2.63, 6.49, 20.6], [-2.82, -1.61, 21.29], [-0.21, 6.04, 22.6], [-2.7, 5.15, 22.73], [-2.75, 7.77, 22.97], [-0.03, 6.35, 24.27], [-1.44, 5.79, 25.11], [-7.1, 0.59, 24.92], [-8.27, 3.18, 24.65], [-2.36, -1.22, 25.34], [-3.3, 6.92, 49.06], [-6.3, -3.1, 48.28], [-3.63, 1.53, 48.26], [-4.65, 4.6, 46.82], [-2.02, -0.52, 46.65], [-5.29, -1.35, 45.89], [-3.21, 2.26, 44.59], [-4.09, 5.57, 43.97], [-2.52, -1.38, 43.63], [-5.84, -2.29, 42.32], [-4.26, 0.44, 41.98], [-5.13, 3.78, 41.36], [-3.04, 7.4, 40.05], [-6.35, -3.19, 39.43], [-3.75, 1.34, 39.1], [-4.61, 4.67, 37.78], [-2.0, -0.48, 37.45], [-5.32, -1.4, 36.83], [-3.23, 2.22, 35.52], [-4.09, 5.57, 34.9], [-2.52, -1.38, 34.56], [-5.84, -2.29, 33.25], [-4.26, 0.44, 32.91], [-5.18, 3.71, 32.26], [-3.19, 7.44, 30.89], [-6.4, -3.29, 30.56], [-3.62, 1.45, 29.79], [-4.73, 4.72, 28.7], [-2.06, -0.6, 28.4], [-5.43, -0.34, 26.92], [-7.49, -0.32, 49.06], [-2.12, 4.14, 48.28], [-7.82, 3.94, 48.26], [-0.46, 2.18, 46.82], [-6.21, 1.89, 46.65], [-1.11, 5.9, 45.89], [-7.39, 4.67, 44.59], [-8.28, -1.68, 43.97], [-6.7, 1.04, 43.63], [-1.65, 4.96, 42.32], [-0.08, 7.68, 41.98], [-0.94, 1.36, 41.36], [-7.22, 0.15, 40.05], [-2.17, 4.06, 39.43], [-7.93, 3.75, 39.1], [-0.42, 2.25, 37.78], [-6.18, 1.94, 37.45], [-1.13, 5.84, 36.83], [-7.41, 4.64, 35.52], [-8.28, -1.68, 34.9], [-6.7, 1.04, 34.56], [-1.65, 4.96, 33.25], [-0.08, 7.68, 32.91], [-0.94, 1.39, 32.27], [-7.13, 0.07, 30.9], [-1.99, 4.1, 30.12], [-8.01, 3.76, 30.11], [-0.05, 1.9, 28.48], [-6.24, 2.06, 28.58], [-0.9, 6.17, 27.82]], "largest_force_eV_per_A": 0.047}, "notes_on_the_results": {"warnings": ["The slab of Sr₃V₂O₈ carries a field, by which its levels are put 0.25 eV lower at the interface than in its middle. The values are less sure for that.", "The joined cell has next to no gap in r²SCAN, so the offsets depend on how the states there are filled.", "The joined cell has rearranged, moving an atom of O in Sr₃V₂O₈ by 2.4 Å and an atom of Sr in SrCaSi by 1.4 Å, and another search could end elsewhere."]}, "run_times": ["structure search with the learned potential PET-MAD and D3 (177 atoms): 543 s on 16 vCPUs (AMD EPYC).", "r²SCAN+rVV10 potentials and edges of a bulk crystal in our DFT code, 2 runs (12 to 13 atoms): 6 to 11 s each on 16 vCPUs (AMD EPYC).", "HSE06 band edges of a bulk crystal in our DFT code, 2 runs (12 to 13 atoms): 9 to 22 s each on 16 vCPUs (AMD EPYC).", "r²SCAN+rVV10 relaxation of a slab in our DFT code, 3 runs (60 to 177 atoms): 25 to 423 s each on 16 vCPUs (AMD EPYC, Intel Xeon).", "r²SCAN+rVV10 single point of a slab in our DFT code (177 atoms): 2,464 s on 60 vCPUs (Intel Xeon).", "r²SCAN+rVV10 single point of a slab in our DFT code, 2 runs (60 to 117 atoms): 90 to 182 s each on 16 vCPUs (Intel Xeon)."]}